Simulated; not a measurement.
{"material": "R-3m KDyS₂(10-11) on C2/m As₂Te₃(001)", "family": "junctions of semiconductors and insulators", "design": {"substrate": "As2Te3", "film": "KDyS2", "fit": 1}, "method": "One abrupt interface between two stoichiometric slabs in vacuum, at 0 K, with the film strained to the substrate. Indices are on the axes of each space group's standard setting. Each crystal was relaxed beforehand in r²SCAN+rVV10 in VASP. The learned potential PET-MAD ranked its faces and endings, and with D3 chose the arrangement, and but for magnetic metals and some other magnets set the film's thinning and inner displacements and each slab's far face, which DFT holds as they are. r²SCAN+rVV10 in our DFT code (PAW, 480 eV, dipole correction) relaxed up to 6 Å on each side of the interface, and the same atoms of each slab alone, for up to three pairs of endings. The values are those of the pair with the highest work of separation less the cost of its two cuts, which is the potential's less what the bare slabs gain in DFT. Band edges are those of the unstrained bulk crystals in HSE06, plus any spin–orbit shift from r²SCAN in VASP, lined up by the atoms' potentials in each slab's middle, and followed to the interface along any field there.", "check_against_measurements": {"summary": "The valence offsets were compared with published measurements on 103 pairs, whatever face was measured, and the conduction offsets on 40, many of them derived from measured gaps. They were 0.91 and 0.93 eV off (root mean square). Half of the valence offsets were within 0.38 eV, but 19 missed by over 1 eV, and the worst by 3.9 eV. Sorted afterwards, those with a face that is said to be made neutral by a partly filled plane, or with a warning of a field, did no better than predicting no change, and those with a gap of over 6 eV were about 1.2 eV off. The work and the dipole are unchecked. About a fifth of the library was added after this comparison: most of its magnets, ordered alloys and semimetals, every crystal of over 24 atoms, and those with Pr, Nd or a noble gas.", "properties": {"valence offset": {"bar": "missed, with a mean error in a change of 0.92 eV, against a bar of 0.35 and 1.76 for predicting no change", "least_change_taken_as_resolved": "0.95 eV"}, "conduction offset": {"bar": "missed, with a mean error in a change of 0.70 eV, against a bar of 0.35 and 1.42 for predicting no change", "least_change_taken_as_resolved": "0.95 eV"}}}, "known_limit": "Where our DFT code holds a lanthanide's 4f shell in the core, it uses pslibrary's PAW files with an added f projector. That projector was set by agreement with VASP, so a repeat in VASP isn't wholly independent. Our DFT code often warns that a k-mesh, which is shifted off Γ, lacks the crystal's symmetry. For 107 bulk crystals with that warning, the HSE06 gaps were within 0.1 eV of VASP's. Its effect on the slabs is untested.", "warnings": ["Spin–orbit coupling may close or invert As₂Te₃'s gap, which these edges don't allow for, so they may be out by a few tenths of an eV.", "The 4f electrons of Dy are held in the core, as for a trivalent atom, by pslibrary's PAW files with an added f projector that was set by agreement with VASP.", "Nothing tests how far the two crystals would react in time, or whether this interface could be grown. Other faces, endings or oxygen contents can give very different values."], "caution": "Some of these results are doubtful; see the notes after them.", "substrate": {"formula": "As2Te3", "space_group": "C2/m", "lattice_lengths_A": [14.653, 4.022, 10.022], "face": "(001)", "cells_in_the_ending": 1, "outer_planes_before_relaxing": "As, Te at 1.0 Å, Te at 1.5 Å, As at 3.0 Å", "on_the_relaxed_bare_face": "each element's outermost atom lies at a depth of 0.0 Å for As and 0.8 Å for Te", "hse06_gap_eV": 0.67, "r2scan_rvv10_gap_without_spin_orbit_coupling_eV": 0.57, "spin_orbit_coupling_included": true, "bare_ionisation_energy_eV": 4.89, "bare_electron_affinity_eV": 4.23}, "film": {"formula": "KDyS2", "space_group": "R-3m", "lattice_lengths_A": [4.018, 4.018, 21.822], "face": "(10-11)", "cells_in_the_ending": 2, "outer_planes_before_relaxing": "K, S₂ at 0.8 Å, Dy₂ at 1.7 Å, S₂ at 2.6 Å", "on_the_relaxed_bare_face": "each element's outermost atom lies at a depth of 0.0 Å for K, 0.9 Å for S and 2.0 Å for Dy", "note": "The lattice lengths are the unstrained crystal's, and the bare levels the strained film's.", "hse06_gap_eV": 3.16, "r2scan_rvv10_gap_without_spin_orbit_coupling_eV": 2.63, "spin_orbit_coupling_included": true, "bare_ionisation_energy_eV": 5.06, "bare_electron_affinity_eV": 1.9}, "fit": "2 cells of KDyS₂(10-11) on 2 of As₂Te₃(001), with [01-1-1] along [1-10], in 58.9 Å² and 108 atoms; the film is strained by +0.1% and −0.5% in the plane and +0.2% along its normal", "values": {"valence_offset_eV": -1.25, "conduction_offset_eV": 1.25, "work_of_separation_J_per_m2": 0.41, "shortest_distance_across_A": 3.21, "interface_dipole_eV": -1.08, "alignment": "straddling (type I), with the lower conduction edge in As₂Te₃ and the higher valence edge in As₂Te₃"}, "standard_errors": {}, "definitions": {"valence_offset_eV": "The film's valence edge less the substrate's.", "conduction_offset_eV": "The film's conduction edge less the substrate's.", "work_of_separation_J_per_m2": "The energy to part the interface into two relaxed slabs, with the film still strained.", "shortest_distance_across_A": "The shortest distance between an atom of the substrate and one of the film.", "interface_dipole_eV": "How far joining raises the film's levels against the substrate's, from where a common vacuum level puts them."}, "search": ["the learned potential PET-MAD, with D3's dispersion, relaxed 32 placings, and has a work of separation of 0.47 J/m² for this one", "As₂Te₃ ends, before relaxing and in one cell of its face, in As, Te at 1.0 Å, Te at 1.5 Å, As at 3.0 Å", "KDyS₂(10-11) is made neutral by a partly filled outer plane, and ends, before relaxing and in 2 cells of its face, in K, S₂ at 0.8 Å, Dy₂ at 1.7 Å, S₂ at 2.6 Å", "the potential has no spin, and was given Y in place of Dy"], "other_endings": [], "bonding": "shortest distance across 3.21 Å (Dy–As, the film's atom first); contacts within 1.17 times their covalent radii and 0.7 Å of both atoms' shortest: Dy–As 3.4 per nm² at 3.21–3.25 Å, K–Te 3.4 per nm² at 3.27–3.56 Å", "structure": {"cell_A": [[2.011, 7.327, 0.0], [-8.043, 0.0, 0.0], [0.0, 0.0, 64.0]], "symbols": "As Te Te As Te Te As Te Te As As Te Te As Te Te As Te Te As As Te Te As Te Te As Te Te As As Te Te As Te Te As Te Te As As Te Te As Te Te As Te Te As As Te Te As Te Te As Te Te As K S S Dy Dy S S K K S S Dy Dy S S K K S S Dy Dy S S K K S S Dy Dy S S K K S S Dy Dy S S K K S S Dy Dy S S K", "substrate_atoms": 60, "positions_from_the_learned_potential_A": [[-2.0, 6.98, 6.59], [-4.02, 2.1, 7.43], [-4.01, 5.91, 8.02], [-2.01, 1.3, 9.4], [-2.01, 3.81, 10.5], [-4.02, 0.3, 11.16], [-4.02, 2.82, 12.25], [-4.02, 5.44, 13.71], [-2.01, 1.92, 14.18], [-2.01, 4.35, 15.21], [-4.02, 0.54, 16.46], [-4.02, 2.98, 17.49], [-4.02, 6.78, 17.96], [-2.01, 2.07, 19.42], [-2.01, 4.61, 20.51], [-4.02, 1.1, 21.16], [-4.02, 3.63, 22.24], [-4.02, 6.25, 23.7], [-2.01, 2.73, 24.17], [-2.01, 5.16, 25.2], [-4.02, 1.35, 26.45], [-4.02, 3.79, 27.48], [-2.01, 0.26, 27.95], [-2.01, 2.88, 29.41], [-2.01, 5.41, 30.52], [-4.03, 1.88, 31.17], [-4.06, 4.38, 32.24], [-4.05, 6.99, 34.01], [-2.02, 3.46, 34.03], [-2.03, 5.75, 35.27], [-6.02, 6.98, 6.59], [0.0, 2.1, 7.43], [0.01, 5.91, 8.02], [-6.04, 1.3, 9.4], [-6.03, 3.81, 10.5], [-0.0, 0.3, 11.16], [-0.0, 2.82, 12.25], [-0.0, 5.44, 13.71], [-6.03, 1.92, 14.18], [-6.03, 4.35, 15.21], [-0.0, 0.54, 16.46], [-0.0, 2.98, 17.49], [0.0, 6.78, 17.96], [-6.03, 2.07, 19.42], [-6.03, 4.61, 20.51], [-0.0, 1.1, 21.16], [-0.0, 3.63, 22.24], [-0.0, 6.25, 23.7], [-6.03, 2.73, 24.17], [-6.03, 5.16, 25.2], [-0.0, 1.35, 26.45], [-0.0, 3.79, 27.48], [-6.03, 0.26, 27.95], [-6.03, 2.88, 29.41], [-6.04, 5.42, 30.48], [0.0, 1.87, 31.16], [0.03, 4.35, 32.24], [-0.0, 6.96, 33.97], [-6.03, 3.38, 34.16], [-6.03, 5.71, 35.29], [-2.02, 4.64, 57.41], [-0.03, 2.52, 56.53], [-3.98, 2.46, 56.57], [-6.04, 1.19, 55.49], [-1.99, 1.12, 55.45], [-2.02, 6.66, 54.76], [-6.0, 6.72, 54.7], [0.05, 4.41, 53.98], [-4.06, 4.39, 54.01], [-6.01, 2.1, 53.01], [-2.01, 2.1, 52.99], [-4.02, 0.37, 52.17], [0.01, 0.39, 52.16], [0.01, 6.08, 51.24], [-4.01, 6.08, 51.24], [-6.02, 3.79, 50.44], [-2.0, 3.79, 50.44], [-4.01, 1.49, 49.63], [0.01, 1.49, 49.63], [0.01, 7.18, 48.72], [-4.01, 7.18, 48.72], [-6.02, 5.54, 47.8], [-2.0, 5.54, 47.8], [-4.01, 3.24, 46.99], [0.01, 3.24, 46.99], [-2.0, 0.95, 46.19], [-6.02, 0.95, 46.19], [-6.02, 6.63, 45.27], [-2.0, 6.63, 45.27], [-4.01, 4.99, 44.36], [0.01, 4.99, 44.36], [-2.0, 2.7, 43.55], [-6.02, 2.7, 43.55], [0.01, 0.4, 42.74], [-4.01, 0.4, 42.74], [-4.01, 6.09, 41.82], [0.01, 6.1, 41.82], [-2.0, 4.4, 40.97], [-6.03, 4.41, 40.97], [0.06, 2.11, 40.02], [-4.06, 2.1, 40.02], [-4.02, 7.13, 39.27], [0.02, 7.16, 39.27], [-2.01, 5.42, 38.48], [-6.0, 5.37, 38.46], [-0.01, 3.97, 37.47], [-3.99, 3.94, 37.47], [-1.97, 1.68, 36.78]], "relaxed_positions_A": [[-2.0, 6.98, 6.59], [-4.02, 2.1, 7.43], [-4.01, 5.91, 8.02], [-2.01, 1.3, 9.4], [-2.01, 3.81, 10.5], [-4.02, 0.3, 11.16], [-4.02, 2.82, 12.25], [-4.02, 5.44, 13.71], [-2.01, 1.92, 14.18], [-2.01, 4.35, 15.21], [-4.02, 0.54, 16.46], [-4.02, 2.98, 17.49], [-4.02, 6.78, 17.96], [-2.01, 2.07, 19.42], [-2.01, 4.61, 20.51], [-4.02, 1.1, 21.16], [-4.02, 3.63, 22.24], [-4.02, 6.25, 23.7], [-2.01, 2.73, 24.17], [-2.01, 5.16, 25.2], [-4.02, 1.35, 26.45], [-4.02, 3.79, 27.48], [-2.01, 0.26, 27.95], [-2.01, 2.88, 29.41], [-2.01, 5.38, 30.57], [-4.02, 1.85, 31.13], [-4.05, 4.33, 32.26], [-4.04, 6.89, 33.93], [-2.01, 3.38, 34.03], [-2.02, 5.67, 35.26], [-6.02, 6.98, 6.59], [0.0, 2.1, 7.43], [0.01, 5.91, 8.02], [-6.04, 1.3, 9.4], [-6.03, 3.81, 10.5], [-0.0, 0.3, 11.16], [0.0, 2.82, 12.25], [0.0, 5.44, 13.71], [-6.03, 1.92, 14.18], [-6.03, 4.35, 15.21], [0.0, 0.54, 16.46], [0.0, 2.98, 17.49], [0.0, 6.78, 17.96], [-6.03, 2.07, 19.42], [-6.03, 4.61, 20.51], [0.0, 1.1, 21.16], [0.0, 3.63, 22.24], [0.0, 6.25, 23.7], [-6.03, 2.73, 24.17], [-6.03, 5.16, 25.2], [0.0, 1.35, 26.45], [0.0, 3.79, 27.48], [-6.03, 0.26, 27.95], [-6.03, 2.88, 29.41], [-6.04, 5.39, 30.54], [0.01, 1.84, 31.13], [0.04, 4.29, 32.26], [0.0, 6.87, 33.9], [-6.03, 3.31, 34.15], [-6.03, 5.65, 35.28], [-2.02, 4.62, 57.39], [-0.03, 2.5, 56.51], [-3.98, 2.44, 56.55], [-6.04, 1.17, 55.47], [-1.99, 1.09, 55.43], [-2.02, 6.63, 54.74], [-6.0, 6.7, 54.68], [0.05, 4.39, 53.97], [-4.06, 4.37, 53.99], [-6.01, 2.08, 52.99], [-2.01, 2.08, 52.97], [-4.02, 0.35, 52.15], [0.01, 0.37, 52.14], [0.01, 6.06, 51.23], [-4.01, 6.06, 51.23], [-6.02, 3.77, 50.42], [-2.0, 3.77, 50.42], [-4.01, 1.47, 49.61], [0.01, 1.47, 49.61], [0.01, 7.16, 48.7], [-4.01, 7.16, 48.7], [-6.02, 5.52, 47.78], [-2.0, 5.52, 47.78], [-4.01, 3.22, 46.97], [0.01, 3.22, 46.97], [-2.0, 0.93, 46.17], [-6.02, 0.93, 46.17], [-6.02, 6.61, 45.25], [-2.0, 6.61, 45.25], [-4.01, 4.97, 44.34], [0.01, 4.97, 44.34], [-2.0, 2.68, 43.53], [-6.02, 2.68, 43.53], [0.01, 0.38, 42.72], [-4.01, 0.38, 42.72], [-4.01, 6.08, 41.81], [0.01, 6.08, 41.82], [-2.0, 4.39, 40.95], [-6.03, 4.39, 40.95], [0.06, 2.09, 39.99], [-4.06, 2.09, 39.99], [-4.03, 7.11, 39.27], [0.02, 7.14, 39.27], [-2.02, 5.4, 38.5], [-6.01, 5.36, 38.47], [-0.01, 3.99, 37.45], [-3.99, 3.96, 37.44], [-1.96, 1.64, 36.79]], "largest_force_eV_per_A": 0.055}, "notes_on_the_results": {"warnings": ["KDyS₂'s bare levels, and so the dipole, are those of its partly filled plane, and may be far from a real surface's. So may the line-up, where the crystals hardly bond."]}, "run_times": ["structure search with the learned potential PET-MAD and D3 (108 atoms): 159 s on 16 vCPUs (AMD EPYC).", "r²SCAN+rVV10 potentials and edges of a bulk crystal in our DFT code, 2 runs (4 to 10 atoms): 6 to 7 s each on 16 vCPUs (AMD EPYC).", "HSE06 band edges of a bulk crystal in our DFT code (10 atoms): 19 s on 16 vCPUs (AMD EPYC).", "HSE06 band edges of a bulk crystal in our DFT code (4 atoms): 57 s on 16 vCPUs (AMD EPYC).", "r²SCAN+rVV10 relaxation of a slab in our DFT code, 3 runs (48 to 108 atoms): 27 to 380 s each on 16 vCPUs (AMD EPYC, Intel Xeon).", "r²SCAN+rVV10 single point of a slab in our DFT code, 3 runs (48 to 108 atoms): 58 to 460 s each on 16 vCPUs (Intel Xeon)."]}